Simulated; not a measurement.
{"material": "P4/mbm Hf₃Ge₂(111) on C2/m As₂Te₃(100)", "family": "metals on semiconductors and insulators", "design": {"substrate": "As2Te3", "film": "Hf3Ge2", "fit": 1}, "method": "One abrupt interface between two stoichiometric slabs in vacuum, at 0 K, with the film strained to the substrate. Indices are on the axes of each space group's standard setting. Each crystal was relaxed beforehand in r²SCAN+rVV10 in VASP. The learned potential PET-MAD ranked its faces and endings, and with D3 chose the arrangement, and but for magnetic metals and some other magnets set the film's thinning and inner displacements and each slab's far face, which DFT holds as they are. r²SCAN+rVV10 in our DFT code (PAW, 480 eV, dipole correction) relaxed up to 6 Å on each side of the interface, and the same atoms of each slab alone, for up to three pairs of endings. The values are those of the pair with the highest work of separation less the cost of its two cuts, which is the potential's less what the bare slabs gain in DFT. Band edges are those of the unstrained bulk crystals in HSE06, plus any spin–orbit shift from r²SCAN in VASP, lined up by the atoms' potentials in each slab's middle, and followed to the interface along any field there.", "check_against_measurements": {"summary": "The barriers were compared with published measurements on 249 pairs, whatever face was measured and with a pair's two barriers related by its measured gap, and were 0.45 eV off for electrons and 0.53 for holes (root mean square), with the largest misses on wide gaps. Their differences between two substrates under one metal beat predicting none, though for electrons only narrowly without the gaps of over 5 eV, but those between two metals on one substrate didn't: they were 0.44 eV off against 0.38, though 70% of those measured at 0.2 eV or more had the right sign. The works were compared with those of 62 pairs, mostly from liquid drops on ceramics or glass and then raised by 28% (the median by which the solid metals' calculated surface energies exceed their liquids' measured surface tensions), and were 0.76 J/m² too high on average, most of all on nitrides, SiC and diamond, and their differences were worse than predicting none (1.04 against 0.54 J/m²). The dipole is unchecked. Where two metals' barriers were calculated to differ by 0.65 eV or more, the measured difference was typically a third of that, so a ranking of metals is the calculation's, and may not hold in real contacts. The 25 electron barriers that were calculated at 0.6 eV or less, with 1.5 eV or more for holes, were 0.5 eV too low on average. About a fifth of the library was added after this comparison: most of its magnets, ordered alloys and semimetals, every crystal of over 24 atoms, and those with Pr, Nd or a noble gas. Eleven electron barriers with those metals, seven of them Cr's, were then 0.77 eV off, or 0.43 without Cr on BN, which was 2.2 eV too low. Three more were stopped unfinished.", "properties": {"electron barrier": {"bar": "missed, with an error in a change of substrate of 0.63 eV, against a bar of 0.40 and 1.31 for predicting no change", "least_change_taken_as_resolved": "0.65 eV"}, "hole barrier": {"bar": "missed, with an error in a change of substrate of 0.80 eV, against a bar of 0.40 and 1.71 for predicting no change", "least_change_taken_as_resolved": "0.8 eV"}}, "failed": {"a barrier's change between two metals on one substrate": "an error of 0.44 eV, against a bar of 0.40 and 0.38 for predicting no change", "work of separation": "an error in a change of 1.04 J/m², against a bar of 0.45 and 0.54 for predicting no change"}}, "known_limit": "Against measurements of liquid metals on crystals with a gap, this method's works of separation did worse than predicting no change. They are those of ideal, clean faces, and can be many times the measured ones, above all on diamond, SiC and nitrides. Our DFT code often warns that a k-mesh, which is shifted off Γ, lacks the crystal's symmetry. For 107 bulk crystals with that warning, the HSE06 gaps were within 0.1 eV of VASP's. Its effect on the slabs is untested.", "warnings": ["Spin–orbit coupling may close or invert As₂Te₃'s gap, which these edges don't allow for, so they may be out by a few tenths of an eV.", "Nothing tests how far the two crystals would react in time, or whether this interface could be grown. Other faces, endings or oxygen contents can give very different values."], "caution": "Some of these results are doubtful; see the notes after them.", "substrate": {"formula": "As2Te3", "space_group": "C2/m", "lattice_lengths_A": [14.653, 4.022, 10.022], "face": "(100)", "cells_in_the_ending": 1, "outer_planes_before_relaxing": "Te, AsTe at 1.3 Å, AsTe at 2.6 Å", "on_the_relaxed_bare_face": "each element's outermost atom lies at a depth of 0.0 Å for Te and 1.2 Å for As", "hse06_gap_eV": 0.67, "r2scan_rvv10_gap_without_spin_orbit_coupling_eV": 0.57, "spin_orbit_coupling_included": true, "bare_ionisation_energy_eV": 4.88, "bare_electron_affinity_eV": 4.22}, "film": {"formula": "Hf3Ge2", "space_group": "P4/mbm", "lattice_lengths_A": [7.088, 7.088, 3.684], "face": "(111)", "cells_in_the_ending": 1, "outer_planes_before_relaxing": "Hf, Ge at 0.3 Å, Hf₄ at 1.0 Å, HfGe at 1.9 Å", "on_the_relaxed_bare_face": "each element's outermost atom lies at a depth of 0.0 Å for Ge and 0.0 Å for Hf", "note": "The lattice lengths are the unstrained crystal's, and the bare levels the strained film's.", "bare_work_function_eV": 3.91}, "fit": "2 cells of Hf₃Ge₂(111) on 3 of As₂Te₃(100), with [1-10] along [001], in 120.9 Å² and 200 atoms; the film is strained by +0.0% and −3.0% in the plane and +0.9% along its normal", "values": {"electron_barrier_eV": 0.21, "hole_barrier_eV": 0.46, "work_of_separation_J_per_m2": 2.25, "shortest_distance_across_A": 2.46, "interface_dipole_eV": -0.52}, "standard_errors": {}, "definitions": {"electron_barrier_eV": "The substrate's conduction edge less the Fermi level.", "hole_barrier_eV": "The Fermi level less the substrate's valence edge.", "work_of_separation_J_per_m2": "The energy to part the interface into two relaxed slabs, with the film still strained.", "shortest_distance_across_A": "The shortest distance between an atom of the substrate and one of the film.", "interface_dipole_eV": "How far joining raises the film's levels against the substrate's, from where a common vacuum level puts them."}, "search": ["the learned potential PET-MAD, with D3's dispersion, relaxed 32 placings of 3 pairs of endings, and has a work of separation of 2.42 J/m² for this one", "As₂Te₃ ends, before relaxing and in one cell of its face, in Te, AsTe at 1.3 Å, AsTe at 2.6 Å", "Hf₃Ge₂ ends, before relaxing and in one cell of its face, in Hf, Ge at 0.3 Å, Hf₄ at 1.0 Å, HfGe at 1.9 Å"], "other_endings": ["in the same DFT with Hf₃Ge₂ ending in Ge, HfGe at 0.6 Å, Hf₄ at 1.5 Å, HfGe at 2.3 Å (the cut goes through a plane of Ge₂, and leaves it partly filled, with Ge), which ranks 0.32 J/m² behind: electron barrier 0.06 eV, hole barrier 0.60 eV, dipole +0.16 eV and work of separation 1.92 J/m², with a bare work function of 4.44 eV for Hf₃Ge₂ and Ge–As nearest across (its joined cell's furthest atom, of As, moved 4.33 Å; less sure, for charge in r²SCAN's own bands, a rearranged joined cell and the start of a reaction or of mixing)", "in the same DFT with Hf₃Ge₂ ending in Ge₂, HfGe at 0.6 Å, Hf₄ at 1.5 Å, HfGe at 2.3 Å, which ranks 1.27 J/m² behind: electron barrier 0.28 eV, hole barrier 0.38 eV, dipole +0.13 eV and work of separation 0.98 J/m², with a bare work function of 4.63 eV for Hf₃Ge₂ and Ge–As nearest across (its joined cell's furthest atom, of As, moved 3.46 Å; less sure, for a rearranged joined cell and the start of a reaction or of mixing)"], "bonding": "shortest distance across 2.46 Å (Ge–As, the film's atom first); contacts within 1.17 times their covalent radii and 0.7 Å of both atoms' shortest: Ge–As 0.8 per nm² at 2.46 Å, Hf–As 3.3 per nm² at 2.60–2.85 Å, Hf–Te 17.4 per nm² at 2.72–3.27 Å", "structure": {"cell_A": [[0.0, 10.022, 0.0], [-12.065, 0.0, 0.0], [0.0, 0.0, 56.0]], "symbols": "Te As Te As Te Te As Te As Te Te As Te As Te Te As Te As Te Te As Te As Te Te As Te As Te Te As Te As Te Te As Te As Te Te As Te As Te Te As Te As Te Te As Te As Te Te As Te As Te Te As Te As Te Te As Te As Te Te As Te As Te Te As Te As Te Te As Te As Te Te As Te As Te Te As Te As Te Te As Te As Te Te As Te As Te Te As Te As Te Te As Te As Te Te As Te As Te Ge Ge Hf Ge Hf Hf Hf Hf Ge Hf Ge Ge Hf Ge Hf Hf Hf Hf Ge Hf Ge Ge Hf Ge Hf Hf Hf Hf Ge Hf Ge Ge Hf Ge Hf Hf Hf Hf Ge Hf Ge Ge Hf Ge Hf Hf Hf Hf Ge Hf Ge Ge Hf Ge Hf Hf Hf Hf Ge Hf Ge Ge Hf Ge Hf Hf Hf Hf Ge Hf Ge Ge Hf Ge Hf Hf Hf Hf Ge Hf", "substrate_atoms": 120, "positions_from_the_learned_potential_A": [[-6.03, 5.13, 7.53], [-8.04, 6.5, 8.73], [-4.03, 1.83, 8.94], [-6.04, 3.48, 10.07], [-6.04, 8.78, 10.37], [-4.02, 5.36, 11.09], [-8.05, 0.61, 11.4], [-6.04, 2.27, 12.52], [-6.03, 7.55, 12.7], [-8.04, 8.96, 13.9], [-4.02, 4.61, 14.9], [-6.03, 6.02, 16.1], [-6.03, 1.3, 16.28], [-4.02, 2.95, 17.39], [-4.02, 8.18, 17.66], [-6.03, 4.8, 18.44], [-6.03, 0.01, 18.71], [-4.02, 1.66, 19.82], [-4.02, 6.96, 20.0], [-6.03, 8.37, 21.21], [-6.03, 4.02, 22.2], [-8.04, 5.43, 23.41], [-4.02, 0.71, 23.58], [-6.03, 2.36, 24.69], [-6.03, 7.59, 24.96], [-4.02, 4.21, 25.75], [-8.04, 9.44, 26.02], [-6.03, 1.07, 27.13], [-6.03, 6.37, 27.3], [-8.04, 7.78, 28.51], [-4.02, 3.43, 29.5], [-6.02, 4.48, 30.9], [-6.25, 0.31, 30.92], [-4.85, 2.46, 31.81], [-3.9, 7.23, 32.41], [-5.89, 2.89, 34.99], [-5.92, 8.65, 33.2], [-4.05, 9.99, 35.5], [-2.5, 3.23, 36.54], [-5.9, 7.01, 35.66], [-2.01, 5.13, 7.53], [-4.02, 6.5, 8.73], [-0.01, 1.83, 8.94], [-2.02, 3.48, 10.07], [-2.02, 8.78, 10.37], [-0.0, 5.36, 11.09], [-4.03, 0.61, 11.4], [-2.02, 2.27, 12.52], [-2.01, 7.55, 12.7], [-4.02, 8.96, 13.9], [-0.0, 4.61, 14.9], [-2.01, 6.02, 16.1], [-2.01, 1.3, 16.28], [-0.0, 2.95, 17.39], [-0.0, 8.18, 17.66], [-2.01, 4.8, 18.44], [-2.01, 0.01, 18.71], [-0.0, 1.66, 19.82], [-0.0, 6.96, 20.0], [-2.01, 8.37, 21.21], [-2.01, 4.02, 22.2], [-4.02, 5.43, 23.41], [-0.0, 0.71, 23.58], [-2.01, 2.36, 24.69], [-2.01, 7.59, 24.96], [-0.0, 4.21, 25.75], [-4.02, 9.44, 26.02], [-2.01, 1.07, 27.13], [-2.01, 6.37, 27.3], [-4.02, 7.78, 28.51], [-0.0, 3.43, 29.5], [-1.56, 5.14, 30.93], [-2.02, 0.02, 31.56], [-0.15, 1.78, 32.14], [-11.77, 6.45, 32.35], [-2.05, 3.65, 33.11], [-2.1, 8.84, 33.92], [-0.25, 0.8, 34.93], [-0.08, 5.0, 34.5], [-2.41, 6.24, 36.12], [-10.06, 5.13, 7.53], [-0.0, 6.5, 8.73], [-8.05, 1.83, 8.94], [-10.06, 3.48, 10.07], [-10.06, 8.78, 10.37], [-8.05, 5.36, 11.09], [-0.01, 0.61, 11.4], [-10.06, 2.27, 12.52], [-10.05, 7.55, 12.7], [-12.06, 8.96, 13.9], [-8.04, 4.61, 14.9], [-10.05, 6.02, 16.1], [-10.05, 1.3, 16.28], [-8.04, 2.95, 17.39], [-8.04, 8.18, 17.66], [-10.05, 4.8, 18.44], [-10.05, 0.01, 18.71], [-8.04, 1.66, 19.82], [-8.04, 6.96, 20.0], [-10.05, 8.37, 21.21], [-10.05, 4.02, 22.2], [-12.06, 5.43, 23.41], [-8.04, 0.71, 23.58], [-10.05, 2.36, 24.69], [-10.05, 7.59, 24.96], [-8.04, 4.21, 25.75], [-12.06, 9.44, 26.02], [-10.05, 1.07, 27.13], [-10.05, 6.37, 27.3], [-12.06, 7.78, 28.51], [-8.04, 3.43, 29.5], [-10.03, 5.05, 29.94], [-10.24, 0.15, 30.77], [-8.36, 1.23, 32.24], [-7.95, 7.19, 32.29], [-10.07, 3.21, 34.89], [-9.45, 9.18, 33.1], [-8.36, 0.53, 36.36], [-7.8, 4.72, 34.84], [-10.58, 7.16, 35.72], [-10.94, 3.42, 48.47], [-4.9, 0.87, 48.47], [-8.6, 4.64, 47.85], [-5.89, 4.65, 47.78], [-6.83, 2.16, 47.0], [-0.8, 2.12, 47.0], [-9.96, 1.4, 46.94], [-3.93, 2.88, 46.94], [-7.86, 9.66, 46.52], [-5.23, 9.66, 45.86], [-8.82, 3.33, 45.44], [-2.78, 0.95, 45.44], [-6.42, 4.65, 44.98], [-3.77, 4.65, 44.71], [-4.76, 2.15, 43.96], [-10.79, 2.14, 43.96], [-7.76, 1.33, 43.98], [-1.73, 2.96, 43.98], [-5.71, 9.66, 43.24], [-9.11, 4.65, 42.97], [-6.72, 3.33, 42.49], [-6.71, 5.95, 42.49], [-4.33, 4.66, 42.0], [-7.73, 9.67, 41.74], [-2.67, 2.15, 41.0], [-8.68, 2.13, 40.98], [-5.67, 1.35, 40.98], [-5.64, 7.97, 41.02], [-3.62, 9.66, 40.29], [-6.99, 4.63, 39.98], [-4.62, 3.34, 39.47], [-10.67, 0.99, 39.47], [-8.26, 9.69, 39.15], [-5.66, 9.7, 38.65], [-6.7, 7.21, 38.26], [-6.56, 2.16, 37.9], [-3.51, 1.33, 38.05], [-9.53, 2.86, 37.92], [-7.62, 4.69, 37.29], [-4.72, 4.65, 36.96], [-4.91, 8.43, 48.47], [-10.94, 5.88, 48.47], [-2.56, 9.65, 47.85], [-11.92, 9.66, 47.78], [-0.8, 7.17, 47.0], [-6.84, 7.14, 47.0], [-3.92, 6.42, 46.94], [-9.96, 7.89, 46.94], [-1.83, 4.65, 46.52], [-11.26, 4.65, 45.86], [-2.79, 8.34, 45.44], [-8.82, 5.96, 45.44], [-0.39, 9.66, 44.98], [-9.8, 9.66, 44.71], [-10.79, 7.16, 43.96], [-4.75, 7.15, 43.96], [-1.73, 6.34, 43.98], [-7.76, 7.97, 43.98], [-11.74, 4.65, 43.24], [-3.07, 9.66, 42.97], [-0.69, 8.34, 42.49], [-0.7, 0.97, 42.5], [-10.37, 9.69, 42.02], [-1.71, 4.65, 41.66], [-8.68, 7.15, 41.02], [-2.62, 7.16, 40.94], [-11.69, 6.32, 40.98], [-11.73, 2.95, 40.95], [-9.65, 4.6, 40.28], [-0.97, 9.71, 40.05], [-10.65, 8.38, 39.56], [-4.59, 5.97, 39.46], [-2.18, 4.65, 38.95], [-11.6, 4.62, 38.55], [-0.54, 2.15, 37.8], [-0.57, 7.17, 38.06], [-9.55, 6.39, 38.18], [-3.65, 8.04, 37.89], [-1.5, 9.62, 37.38], [-10.9, 9.6, 37.08]], "relaxed_positions_A": [[-6.03, 5.13, 7.53], [-8.04, 6.5, 8.73], [-4.03, 1.83, 8.94], [-6.04, 3.48, 10.07], [-6.04, 8.78, 10.37], [-4.02, 5.36, 11.09], [-8.05, 0.61, 11.4], [-6.04, 2.27, 12.52], [-6.03, 7.55, 12.7], [-8.04, 8.96, 13.9], [-4.02, 4.61, 14.9], [-6.03, 6.02, 16.1], [-6.03, 1.3, 16.28], [-4.02, 2.95, 17.39], [-4.02, 8.18, 17.66], [-6.03, 4.8, 18.44], [-6.03, 0.01, 18.71], [-4.02, 1.66, 19.82], [-4.02, 6.96, 20.0], [-6.03, 8.37, 21.21], [-6.03, 4.02, 22.2], [-8.04, 5.43, 23.41], [-4.02, 0.71, 23.58], [-6.03, 2.36, 24.69], [-6.03, 7.59, 24.96], [-4.02, 4.21, 25.75], [-8.04, 9.44, 26.02], [-6.03, 1.07, 27.13], [-6.03, 6.37, 27.3], [-8.04, 7.78, 28.51], [-4.02, 3.43, 29.5], [-6.02, 4.42, 30.92], [-6.25, 0.27, 30.86], [-4.8, 2.36, 31.76], [-3.88, 7.2, 32.45], [-5.86, 2.85, 34.98], [-5.92, 8.62, 33.17], [-4.03, 9.96, 35.47], [-2.53, 3.21, 36.52], [-5.88, 7.06, 35.7], [-2.01, 5.13, 7.53], [-4.02, 6.5, 8.73], [-0.01, 1.83, 8.94], [-2.02, 3.48, 10.07], [-2.02, 8.78, 10.37], [-0.0, 5.36, 11.09], [-4.03, 0.61, 11.4], [-2.02, 2.27, 12.52], [-2.01, 7.55, 12.7], [-4.02, 8.96, 13.9], [0.0, 4.61, 14.9], [-2.01, 6.02, 16.1], [-2.01, 1.3, 16.28], [0.0, 2.95, 17.39], [0.0, 8.18, 17.66], [-2.01, 4.8, 18.44], [-2.01, 0.01, 18.71], [0.0, 1.66, 19.82], [0.0, 6.96, 20.0], [-2.01, 8.37, 21.21], [-2.01, 4.02, 22.2], [-4.02, 5.43, 23.41], [0.0, 0.71, 23.58], [-2.01, 2.36, 24.69], [-2.01, 7.59, 24.96], [0.0, 4.21, 25.75], [-4.02, 9.44, 26.02], [-2.01, 1.07, 27.13], [-2.01, 6.37, 27.3], [-4.02, 7.78, 28.51], [0.0, 3.43, 29.5], [-1.58, 5.2, 30.91], [-2.07, -0.01, 31.57], [-0.22, 1.81, 32.01], [-11.89, 6.54, 32.39], [-2.05, 3.66, 33.04], [-2.06, 8.87, 33.95], [-0.21, 0.87, 35.0], [-0.06, 4.94, 34.46], [-2.42, 6.16, 36.21], [-10.06, 5.13, 7.53], [-0.0, 6.5, 8.73], [-8.05, 1.83, 8.94], [-10.06, 3.48, 10.07], [-10.06, 8.78, 10.37], [-8.05, 5.36, 11.09], [-0.01, 0.61, 11.4], [-10.06, 2.27, 12.52], [-10.05, 7.55, 12.7], [-12.06, 8.96, 13.9], [-8.04, 4.61, 14.9], [-10.05, 6.02, 16.1], [-10.05, 1.3, 16.28], [-8.04, 2.95, 17.39], [-8.04, 8.18, 17.66], [-10.05, 4.8, 18.44], [-10.05, 0.01, 18.71], [-8.04, 1.66, 19.82], [-8.04, 6.96, 20.0], [-10.05, 8.37, 21.21], [-10.05, 4.02, 22.2], [-12.06, 5.43, 23.41], [-8.04, 0.71, 23.58], [-10.05, 2.36, 24.69], [-10.05, 7.59, 24.96], [-8.04, 4.21, 25.75], [-12.06, 9.44, 26.02], [-10.05, 1.07, 27.13], [-10.05, 6.37, 27.3], [-12.06, 7.78, 28.51], [-8.04, 3.43, 29.5], [-10.04, 4.98, 30.1], [-10.28, 0.08, 30.68], [-8.4, 1.22, 32.08], [-7.94, 7.18, 32.28], [-10.0, 3.21, 34.8], [-9.48, 9.17, 33.03], [-8.39, 0.53, 36.37], [-7.75, 4.71, 34.85], [-10.67, 7.18, 35.74], [-10.95, 3.42, 48.49], [-4.91, 0.87, 48.5], [-8.6, 4.65, 47.88], [-5.9, 4.65, 47.8], [-6.84, 2.16, 47.03], [-0.81, 2.13, 47.03], [-9.96, 1.41, 46.96], [-3.93, 2.88, 46.96], [-7.87, 9.66, 46.54], [-5.24, 9.66, 45.89], [-8.82, 3.33, 45.46], [-2.79, 0.96, 45.46], [-6.43, 4.65, 45.0], [-3.78, 4.65, 44.73], [-4.76, 2.15, 43.98], [-10.79, 2.14, 43.98], [-7.77, 1.33, 44.0], [-1.74, 2.96, 44.0], [-5.71, 9.66, 43.26], [-9.11, 4.65, 42.99], [-6.73, 3.34, 42.51], [-6.73, 5.95, 42.51], [-4.33, 4.66, 42.01], [-7.74, 9.67, 41.76], [-2.67, 2.15, 41.0], [-8.69, 2.13, 40.99], [-5.68, 1.37, 40.99], [-5.67, 7.95, 41.03], [-3.65, 9.66, 40.29], [-7.01, 4.63, 40.0], [-4.63, 3.34, 39.46], [-10.68, 1.0, 39.49], [-8.28, 9.68, 39.17], [-5.68, 9.7, 38.64], [-6.72, 7.2, 38.28], [-6.62, 2.16, 37.93], [-3.55, 1.31, 38.04], [-9.58, 2.85, 37.92], [-7.69, 4.71, 37.31], [-4.79, 4.62, 36.96], [-4.92, 8.44, 48.49], [-10.94, 5.88, 48.5], [-2.57, 9.66, 47.88], [-11.93, 9.66, 47.8], [-0.81, 7.17, 47.03], [-6.84, 7.14, 47.03], [-3.93, 6.42, 46.96], [-9.96, 7.89, 46.96], [-1.84, 4.65, 46.54], [-11.27, 4.65, 45.89], [-2.79, 8.34, 45.46], [-8.82, 5.97, 45.46], [-0.39, 9.66, 45.0], [-9.81, 9.66, 44.73], [-10.79, 7.16, 43.98], [-4.76, 7.15, 43.98], [-1.74, 6.34, 44.0], [-7.77, 7.98, 44.0], [-11.74, 4.65, 43.26], [-3.08, 9.66, 42.99], [-0.7, 8.35, 42.51], [-0.7, 0.96, 42.51], [-10.37, 9.68, 42.05], [-1.71, 4.65, 41.66], [-8.69, 7.15, 41.04], [-2.62, 7.16, 40.93], [-11.7, 6.34, 41.0], [-11.73, 2.94, 40.99], [-9.68, 4.6, 40.3], [-0.99, 9.7, 40.05], [-10.67, 8.38, 39.59], [-4.61, 5.97, 39.48], [-2.21, 4.65, 38.95], [-11.62, 4.61, 38.53], [-0.59, 2.16, 37.89], [-0.6, 7.18, 38.12], [-9.6, 6.39, 38.18], [-3.66, 8.03, 37.9], [-1.53, 9.62, 37.4], [-10.92, 9.62, 37.13]], "largest_force_eV_per_A": 0.041}, "notes_on_the_results": {"warnings": ["The joined cell has rearranged, moving an atom of As in As₂Te₃ by 3.5 Å, and another search could end elsewhere.", "The crystals have begun to react or mix, and the values include that. These atoms have lost at least half of their shortest bonds to their own crystal, and are bonded to the other: 3 Te of As₂Te₃ (from As to Hf) and 1 As of As₂Te₃ (from Te to Hf)."]}, "run_times": ["structure search with the learned potential PET-MAD and D3 (200 atoms): 526 s on 16 vCPUs (AMD EPYC).", "r²SCAN+rVV10 potentials and edges of a bulk crystal in our DFT code (10 atoms): 6 s on 16 vCPUs (AMD EPYC).", "HSE06 band edges of a bulk crystal in our DFT code (10 atoms): 19 s on 16 vCPUs (AMD EPYC).", "r²SCAN+rVV10 relaxation of a slab in our DFT code, 9 runs (80 to 200 atoms): 151 to 4,478 s each on 16 vCPUs (AMD EPYC, Intel Xeon).", "r²SCAN+rVV10 single point of a slab in our DFT code, 3 runs (200 atoms): 1,009 to 1,087 s each on 60 vCPUs (Intel Xeon).", "r²SCAN+rVV10 single point of a slab in our DFT code, 4 runs (80 to 120 atoms): 210 to 419 s each on 16 vCPUs (Intel Xeon)."]}